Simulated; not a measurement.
{"material": "Pm-3m Ni₃Ge(100) on Fdd2 TiP₂S₆(110)", "family": "metals on semiconductors and insulators", "design": {"substrate": "TiP2S6", "film": "Ni3Ge", "fit": 1}, "method": "One abrupt interface between two stoichiometric slabs in vacuum, at 0 K, with the film strained to the substrate. Indices are on the axes of each space group's standard setting. Each crystal was relaxed beforehand in r²SCAN+rVV10 in VASP. The learned potential PET-MAD ranked its faces and endings, and with D3 chose the arrangement, and but for magnetic metals and some other magnets set the film's thinning and inner displacements and each slab's far face, which DFT holds as they are. r²SCAN+rVV10 in our DFT code (PAW, 480 eV, dipole correction) relaxed up to 6 Å on each side of the interface, and the same atoms of each slab alone, for up to three pairs of endings. The values are those of the pair with the highest work of separation less the cost of its two cuts, which is the potential's less what the bare slabs gain in DFT. Band edges are those of the unstrained bulk crystals in HSE06, plus any spin–orbit shift from r²SCAN in VASP, lined up by the atoms' potentials in each slab's middle, and followed to the interface along any field there.", "check_against_measurements": {"summary": "The barriers were compared with published measurements on 249 pairs, whatever face was measured and with a pair's two barriers related by its measured gap, and were 0.45 eV off for electrons and 0.53 for holes (root mean square), with the largest misses on wide gaps. Their differences between two substrates under one metal beat predicting none, though for electrons only narrowly without the gaps of over 5 eV, but those between two metals on one substrate didn't: they were 0.44 eV off against 0.38, though 70% of those measured at 0.2 eV or more had the right sign. The works were compared with those of 62 pairs, mostly from liquid drops on ceramics or glass and then raised by 28% (the median by which the solid metals' calculated surface energies exceed their liquids' measured surface tensions), and were 0.76 J/m² too high on average, most of all on nitrides, SiC and diamond, and their differences were worse than predicting none (1.04 against 0.54 J/m²). The dipole is unchecked. Where two metals' barriers were calculated to differ by 0.65 eV or more, the measured difference was typically a third of that, so a ranking of metals is the calculation's, and may not hold in real contacts. The 25 electron barriers that were calculated at 0.6 eV or less, with 1.5 eV or more for holes, were 0.5 eV too low on average. About a fifth of the library was added after this comparison: most of its magnets, ordered alloys and semimetals, every crystal of over 24 atoms, and those with Pr, Nd or a noble gas. Eleven electron barriers with those metals, seven of them Cr's, were then 0.77 eV off, or 0.43 without Cr on BN, which was 2.2 eV too low. Three more were stopped unfinished.", "properties": {"electron barrier": {"bar": "missed, with an error in a change of substrate of 0.63 eV, against a bar of 0.40 and 1.31 for predicting no change", "least_change_taken_as_resolved": "0.65 eV"}, "hole barrier": {"bar": "missed, with an error in a change of substrate of 0.80 eV, against a bar of 0.40 and 1.71 for predicting no change", "least_change_taken_as_resolved": "0.8 eV"}}, "failed": {"a barrier's change between two metals on one substrate": "an error of 0.44 eV, against a bar of 0.40 and 0.38 for predicting no change", "work of separation": "an error in a change of 1.04 J/m², against a bar of 0.45 and 0.54 for predicting no change"}}, "known_limit": "Against measurements of liquid metals on crystals with a gap, this method's works of separation did worse than predicting no change. They are those of ideal, clean faces, and can be many times the measured ones, above all on diamond, SiC and nitrides. Our DFT code often warns that a k-mesh, which is shifted off Γ, lacks the crystal's symmetry. For 107 bulk crystals with that warning, the HSE06 gaps were within 0.1 eV of VASP's. Its effect on the slabs is untested.", "warnings": ["Nothing tests how far the two crystals would react in time, or whether this interface could be grown. Other faces, endings or oxygen contents can give very different values."], "caution": "Some of these results are doubtful; see the notes after them.", "substrate": {"formula": "TiP2S6", "space_group": "Fdd2", "lattice_lengths_A": [7.633, 11.07, 21.064], "face": "(110)", "cells_in_the_ending": 1, "outer_planes_before_relaxing": "S₂, S₄ at 0.4 Å, P at 0.8 Å, P at 1.6 Å (the cut goes through a plane of PS₆, and leaves it partly filled, with S₂)", "on_the_relaxed_bare_face": "each element's outermost atom lies at a depth of 0.0 Å for S, 0.6 Å for P and 1.7 Å for Ti", "hse06_gap_eV": 2.33, "r2scan_rvv10_gap_without_spin_orbit_coupling_eV": 1.57, "spin_orbit_coupling_included": false, "bare_ionisation_energy_eV": 7.2, "bare_electron_affinity_eV": 4.87}, "film": {"formula": "Ni3Ge", "space_group": "Pm-3m", "lattice_lengths_A": [3.523, 3.523, 3.523], "face": "(100)", "cells_in_the_ending": 1, "outer_planes_before_relaxing": "Ni₂, NiGe at 1.8 Å", "on_the_relaxed_bare_face": "each element's outermost atom lies at a depth of 0.0 Å for Ni and 1.9 Å for Ge", "note": "The lattice lengths are the unstrained crystal's, and the bare levels the strained film's.", "bare_work_function_eV": 5.06}, "fit": "12 cells of Ni₃Ge(100) on 1 of TiP₂S₆(110), with [010] along [1-10], in 141.6 Å² and 300 atoms; the film is strained by −0.4% and −4.6% in the plane and +2.6% along its normal", "values": {"electron_barrier_eV": 0.97, "hole_barrier_eV": 1.36, "work_of_separation_J_per_m2": 2.71, "shortest_distance_across_A": 2.1, "interface_dipole_eV": -0.78}, "standard_errors": {}, "definitions": {"electron_barrier_eV": "The substrate's conduction edge less the Fermi level.", "hole_barrier_eV": "The Fermi level less the substrate's valence edge.", "work_of_separation_J_per_m2": "The energy to part the interface into two relaxed slabs, with the film still strained.", "shortest_distance_across_A": "The shortest distance between an atom of the substrate and one of the film.", "interface_dipole_eV": "How far joining raises the film's levels against the substrate's, from where a common vacuum level puts them."}, "search": ["the learned potential PET-MAD, with D3's dispersion, relaxed 32 placings of 2 pairs of endings, and has a work of separation of 2.67 J/m² for this one", "TiP₂S₆ ends, before relaxing and in one cell of its face, in S₂, S₄ at 0.4 Å, P at 0.8 Å, P at 1.6 Å (the cut goes through a plane of PS₆, and leaves it partly filled, with S₂)", "Ni₃Ge ends, before relaxing and in one cell of its face, in Ni₂, NiGe at 1.8 Å"], "other_endings": [], "bonding": "shortest distance across 2.10 Å (Ni–P, the film's atom first); contacts within 1.17 times their covalent radii and 0.7 Å of both atoms' shortest: Ni–P 2.8 per nm² at 2.10–2.16 Å, Ni–S 19.8 per nm² at 2.12–2.32 Å, Ni–Ti 2.1 per nm² at 2.50–2.95 Å", "structure": {"cell_A": [[6.723, 0.0, 0.0], [0.0, 21.064, 0.0], [0.0, 0.0, 46.08]], "symbols": "S S S S S S P P Ti Ti P P S S S S S S S S S S S S P P Ti Ti P P S S S S S S S S S S S S P P Ti Ti P P S S S S S S S S S S S S P P Ti Ti P P S S S S S S S S S S S S P P Ti Ti P P S S S S S S S S S S S S P P Ti Ti P P S S S S S S Ni Ge Ni Ni Ni Ge Ni Ni Ni Ge Ni Ni Ni Ge Ni Ni Ni Ge Ni Ni Ni Ge Ni Ni Ni Ge Ni Ni Ni Ge Ni Ni Ni Ge Ni Ni Ni Ge Ni Ni Ni Ge Ni Ni Ni Ge Ni Ni Ni Ge Ni Ni Ni Ge Ni Ni Ni Ge Ni Ni Ni Ge Ni Ni Ni Ge Ni Ni Ni Ge Ni Ni Ni Ge Ni Ni Ni Ge Ni Ni Ni Ge Ni Ni Ni Ge Ni Ni Ni Ge Ni Ni Ni Ge Ni Ni Ni Ge Ni Ni Ni Ge Ni Ni Ni Ge Ni Ni Ni Ge Ni Ni Ni Ge Ni Ni Ni Ge Ni Ni Ni Ge Ni Ni Ni Ge Ni Ni Ni Ge Ni Ni Ni Ge Ni Ni Ni Ge Ni Ni Ni Ge Ni Ni Ni Ge Ni Ni Ni Ge Ni Ni Ni Ge Ni Ni Ni Ge Ni Ni Ni Ge Ni Ni Ni Ge Ni Ni Ni Ge Ni Ni Ni Ge Ni Ni Ni Ge Ni Ni Ni Ge Ni Ni Ni Ge Ni Ni Ni Ge Ni Ni", "substrate_atoms": 108, "positions_from_the_learned_potential_A": [[5.02, 15.74, 6.84], [4.81, 12.39, 7.08], [1.91, 14.22, 7.09], [1.94, 10.34, 7.51], [4.95, 8.81, 7.57], [1.49, 6.89, 7.51], [3.81, 14.36, 7.42], [1.53, 8.69, 8.55], [4.11, 10.92, 8.56], [1.37, 6.15, 9.71], [6.11, 8.8, 9.19], [4.07, 14.11, 9.64], [3.35, 4.99, 10.28], [5.97, 7.07, 10.31], [2.46, 8.29, 10.3], [5.83, 10.48, 10.23], [6.04, 14.18, 10.21], [2.82, 1.65, 10.24], [3.13, 12.36, 10.18], [0.27, 4.04, 10.07], [0.05, 20.79, 10.38], [3.13, 19.42, 10.52], [6.52, 17.45, 10.53], [3.19, 15.63, 10.65], [2.09, 3.45, 10.74], [6.37, 19.18, 11.55], [1.94, 21.04, 11.89], [5.27, 15.76, 11.82], [4.25, 19.19, 12.18], [2.03, 3.41, 12.97], [0.65, 15.52, 13.15], [4.09, 17.45, 13.18], [0.74, 19.42, 13.24], [3.87, 20.79, 13.35], [3.99, 3.62, 13.4], [0.57, 12.19, 13.41], [1.15, 1.65, 13.47], [4.45, 14.15, 13.48], [4.57, 10.26, 13.53], [0.98, 8.89, 13.64], [4.35, 6.92, 13.7], [1.07, 4.99, 13.74], [6.41, 13.94, 13.92], [4.2, 8.67, 14.71], [6.5, 10.53, 15.01], [3.14, 5.26, 15.01], [2.08, 8.67, 15.32], [6.59, 13.94, 16.11], [5.21, 4.99, 16.29], [1.93, 6.92, 16.32], [5.3, 8.89, 16.38], [1.7, 10.26, 16.49], [1.83, 14.15, 16.55], [5.13, 1.65, 16.56], [5.71, 12.19, 16.61], [2.28, 3.62, 16.62], [2.41, 20.79, 16.67], [5.53, 19.42, 16.78], [2.18, 17.45, 16.84], [5.63, 15.52, 16.88], [4.24, 3.41, 17.06], [2.03, 19.21, 17.85], [4.33, 21.06, 18.15], [0.97, 15.79, 18.15], [6.64, 19.21, 18.46], [4.42, 3.41, 19.25], [3.04, 15.52, 19.43], [6.48, 17.45, 19.47], [3.13, 19.42, 19.52], [6.26, 20.79, 19.63], [6.38, 3.62, 19.69], [2.96, 12.19, 19.7], [3.54, 1.65, 19.75], [0.12, 14.15, 19.76], [0.24, 10.26, 19.82], [3.37, 8.89, 19.93], [0.02, 6.92, 19.99], [3.46, 4.99, 20.02], [2.08, 13.94, 20.2], [6.58, 8.67, 20.98], [2.16, 10.51, 21.3], [5.54, 5.23, 21.29], [4.46, 8.63, 21.61], [2.34, 13.85, 22.6], [0.87, 5.07, 22.54], [4.3, 6.86, 22.61], [0.98, 8.87, 22.64], [4.05, 10.17, 22.83], [4.27, 12.77, 24.98], [1.25, 1.85, 22.78], [1.37, 12.07, 22.93], [4.82, 3.37, 22.7], [0.05, 19.18, 22.44], [3.32, 20.85, 22.31], [5.03, 16.22, 22.76], [1.37, 15.19, 23.94], [0.03, 3.4, 23.33], [5.26, 18.19, 23.38], [1.47, 20.72, 23.85], [3.71, 15.06, 24.43], [3.16, 18.9, 22.79], [6.49, 3.86, 25.46], [3.12, 17.72, 25.36], [6.34, 17.84, 25.38], [3.1, 0.41, 25.4], [3.02, 4.05, 25.31], [6.38, 0.39, 25.27], [6.43, 7.56, 25.36], [6.45, 7.38, 39.24], [4.77, 9.14, 39.23], [4.76, 7.38, 37.47], [6.45, 9.14, 37.46], [6.44, 7.38, 35.66], [4.77, 9.14, 35.65], [4.77, 7.38, 33.86], [6.45, 9.14, 33.86], [6.45, 7.38, 32.05], [4.77, 9.14, 32.05], [4.77, 7.4, 30.24], [6.46, 9.15, 30.25], [6.48, 7.4, 28.41], [4.77, 9.14, 28.52], [4.69, 7.16, 26.58], [6.08, 9.27, 26.59], [6.45, 3.87, 39.24], [4.77, 5.63, 39.23], [4.76, 3.87, 37.47], [6.45, 5.63, 37.46], [6.44, 3.87, 35.66], [4.77, 5.63, 35.65], [4.77, 3.87, 33.86], [6.45, 5.63, 33.86], [6.45, 3.87, 32.05], [4.77, 5.63, 32.05], [4.77, 3.88, 30.27], [6.43, 5.64, 30.25], [6.4, 3.9, 28.42], [4.75, 5.7, 28.46], [4.74, 4.31, 26.55], [0.09, 5.75, 26.51], [6.45, 0.36, 39.24], [4.77, 2.12, 39.23], [4.76, 0.36, 37.47], [6.45, 2.12, 37.46], [6.44, 0.36, 35.66], [4.77, 2.12, 35.65], [4.77, 0.36, 33.86], [6.45, 2.12, 33.86], [6.45, 0.36, 32.05], [4.77, 2.12, 32.05], [4.76, 0.36, 30.26], [6.45, 2.12, 30.26], [6.44, 0.33, 28.44], [4.76, 2.1, 28.55], [4.76, 21.06, 26.66], [6.11, 2.12, 26.62], [6.45, 17.91, 39.24], [4.77, 19.67, 39.23], [4.76, 17.92, 37.47], [6.45, 19.67, 37.46], [6.44, 17.91, 35.66], [4.77, 19.67, 35.65], [4.77, 17.91, 33.86], [6.45, 19.67, 33.86], [6.45, 17.91, 32.05], [4.77, 19.67, 32.05], [4.77, 17.89, 30.25], [6.44, 19.66, 30.28], [6.49, 17.92, 28.44], [4.76, 19.65, 28.55], [4.73, 18.18, 26.72], [0.07, 19.64, 26.49], [6.45, 14.4, 39.24], [4.77, 16.16, 39.23], [4.76, 14.4, 37.47], [6.45, 16.16, 37.46], [6.44, 14.4, 35.66], [4.77, 16.16, 35.65], [4.77, 14.4, 33.86], [6.45, 16.16, 33.86], [6.45, 14.4, 32.05], [4.77, 16.16, 32.05], [4.77, 14.4, 30.24], [6.47, 16.15, 30.25], [6.48, 14.39, 28.36], [4.79, 16.14, 28.54], [4.82, 14.04, 26.61], [6.07, 16.07, 26.58], [6.45, 10.89, 39.24], [4.77, 12.65, 39.23], [4.76, 10.89, 37.47], [6.45, 12.65, 37.46], [6.44, 10.89, 35.66], [4.77, 12.65, 35.65], [4.77, 10.89, 33.86], [6.45, 12.65, 33.86], [6.45, 10.89, 32.05], [4.77, 12.65, 32.05], [4.77, 10.89, 30.25], [6.45, 12.65, 30.25], [6.41, 10.9, 28.38], [4.79, 12.64, 28.52], [4.79, 11.35, 26.53], [0.14, 12.65, 26.59], [3.08, 7.38, 39.24], [1.41, 9.14, 39.23], [1.4, 7.38, 37.47], [3.08, 9.14, 37.46], [3.08, 7.38, 35.66], [1.4, 9.14, 35.65], [1.4, 7.38, 33.86], [3.09, 9.14, 33.86], [3.09, 7.38, 32.05], [1.4, 9.14, 32.05], [1.41, 7.39, 30.25], [3.08, 9.15, 30.25], [3.05, 7.43, 28.4], [1.41, 9.18, 28.47], [1.49, 7.87, 26.54], [3.48, 9.25, 26.64], [3.08, 3.87, 39.24], [1.41, 5.63, 39.23], [1.4, 3.87, 37.47], [3.08, 5.63, 37.46], [3.08, 3.87, 35.66], [1.4, 5.63, 35.65], [1.4, 3.87, 33.86], [3.09, 5.63, 33.86], [3.09, 3.87, 32.05], [1.4, 5.63, 32.05], [1.4, 3.89, 30.23], [3.1, 5.64, 30.25], [3.14, 3.89, 28.46], [1.41, 5.63, 28.51], [1.44, 3.64, 26.7], [2.75, 5.77, 26.61], [3.08, 0.36, 39.24], [1.41, 2.12, 39.23], [1.4, 0.36, 37.47], [3.08, 2.12, 37.46], [3.08, 0.36, 35.66], [1.4, 2.12, 35.65], [1.4, 0.36, 33.86], [3.09, 2.12, 33.86], [3.09, 0.36, 32.05], [1.4, 2.12, 32.05], [1.4, 0.36, 30.25], [3.07, 2.12, 30.27], [3.07, 0.36, 28.42], [1.39, 2.12, 28.51], [1.38, 0.69, 26.61], [3.42, 2.2, 26.58], [3.08, 17.91, 39.24], [1.41, 19.67, 39.23], [1.4, 17.92, 37.47], [3.08, 19.67, 37.46], [3.08, 17.91, 35.66], [1.4, 19.67, 35.65], [1.4, 17.91, 33.86], [3.09, 19.67, 33.86], [3.09, 17.91, 32.05], [1.4, 19.67, 32.05], [1.4, 17.9, 30.26], [3.08, 19.67, 30.27], [3.04, 17.91, 28.47], [1.4, 19.67, 28.5], [1.39, 17.51, 26.58], [2.71, 19.61, 26.52], [3.08, 14.4, 39.24], [1.41, 16.16, 39.23], [1.4, 14.4, 37.47], [3.08, 16.16, 37.46], [3.08, 14.4, 35.66], [1.4, 16.16, 35.65], [1.4, 14.4, 33.86], [3.09, 16.16, 33.86], [3.09, 14.4, 32.05], [1.4, 16.16, 32.05], [1.41, 14.39, 30.24], [3.07, 16.14, 30.24], [3.05, 14.34, 28.39], [1.41, 16.07, 28.41], [1.36, 14.74, 26.24], [3.39, 16.04, 26.69], [3.08, 10.89, 39.24], [1.41, 12.65, 39.23], [1.4, 10.89, 37.47], [3.08, 12.65, 37.46], [3.08, 10.89, 35.66], [1.4, 12.65, 35.65], [1.4, 10.89, 33.86], [3.09, 12.65, 33.86], [3.09, 10.89, 32.05], [1.4, 12.65, 32.05], [1.41, 10.9, 30.22], [3.09, 12.64, 30.26], [3.12, 10.94, 28.37], [1.41, 12.61, 28.49], [1.42, 10.56, 26.61], [2.64, 12.66, 26.45]], "relaxed_positions_A": [[5.02, 15.74, 6.84], [4.81, 12.39, 7.08], [1.91, 14.22, 7.09], [1.94, 10.34, 7.51], [4.95, 8.81, 7.57], [1.49, 6.89, 7.51], [3.81, 14.36, 7.42], [1.53, 8.69, 8.55], [4.11, 10.92, 8.56], [1.37, 6.15, 9.71], [6.11, 8.8, 9.19], [4.07, 14.11, 9.64], [3.35, 4.99, 10.28], [5.97, 7.07, 10.31], [2.46, 8.29, 10.3], [5.83, 10.48, 10.23], [6.04, 14.18, 10.21], [2.82, 1.65, 10.24], [3.13, 12.36, 10.18], [0.27, 4.04, 10.07], [0.05, 20.79, 10.38], [3.13, 19.42, 10.52], [6.52, 17.45, 10.53], [3.19, 15.63, 10.65], [2.09, 3.45, 10.74], [6.37, 19.18, 11.55], [1.94, 21.04, 11.89], [5.27, 15.76, 11.82], [4.25, 19.19, 12.18], [2.03, 3.41, 12.97], [0.65, 15.52, 13.15], [4.09, 17.45, 13.18], [0.74, 19.42, 13.24], [3.87, 20.79, 13.35], [3.99, 3.62, 13.4], [0.57, 12.19, 13.41], [1.15, 1.65, 13.47], [4.45, 14.15, 13.48], [4.57, 10.26, 13.53], [0.98, 8.89, 13.64], [4.35, 6.92, 13.7], [1.07, 4.99, 13.74], [6.41, 13.94, 13.92], [4.2, 8.67, 14.71], [6.5, 10.53, 15.01], [3.14, 5.26, 15.01], [2.08, 8.67, 15.32], [6.59, 13.94, 16.11], [5.21, 4.99, 16.29], [1.93, 6.92, 16.32], [5.3, 8.89, 16.38], [1.7, 10.26, 16.49], [1.83, 14.15, 16.55], [5.13, 1.65, 16.56], [5.71, 12.19, 16.61], [2.28, 3.62, 16.62], [2.41, 20.79, 16.67], [5.53, 19.42, 16.78], [2.18, 17.45, 16.84], [5.63, 15.52, 16.88], [4.24, 3.41, 17.06], [2.03, 19.21, 17.85], [4.33, 21.06, 18.15], [0.97, 15.79, 18.15], [6.64, 19.21, 18.46], [4.42, 3.41, 19.25], [3.04, 15.52, 19.43], [6.48, 17.45, 19.47], [3.13, 19.42, 19.52], [6.26, 20.79, 19.63], [6.38, 3.62, 19.69], [2.96, 12.19, 19.7], [3.54, 1.65, 19.75], [0.12, 14.15, 19.76], [0.24, 10.26, 19.82], [3.37, 8.89, 19.93], [0.02, 6.92, 19.99], [3.46, 4.99, 20.02], [2.08, 13.94, 20.2], [6.57, 8.67, 20.98], [2.16, 10.5, 21.31], [5.54, 5.23, 21.29], [4.45, 8.63, 21.61], [2.37, 13.83, 22.59], [0.86, 5.12, 22.57], [4.28, 6.86, 22.6], [0.97, 8.86, 22.65], [4.05, 10.17, 22.85], [4.31, 12.76, 24.98], [1.33, 1.92, 22.81], [1.34, 12.08, 22.9], [4.84, 3.38, 22.74], [0.08, 19.19, 22.47], [3.4, 20.93, 22.3], [5.03, 16.24, 22.79], [1.41, 15.14, 23.99], [0.05, 3.44, 23.35], [5.29, 18.22, 23.4], [1.52, 20.77, 23.81], [3.72, 15.02, 24.44], [3.21, 19.0, 22.83], [6.52, 3.86, 25.51], [3.15, 17.67, 25.43], [6.41, 17.78, 25.44], [3.11, 0.37, 25.43], [3.06, 4.02, 25.37], [6.45, 0.37, 25.33], [6.47, 7.54, 25.39], [6.48, 7.38, 39.3], [4.8, 9.14, 39.29], [4.8, 7.38, 37.53], [6.48, 9.14, 37.52], [6.48, 7.38, 35.73], [4.8, 9.13, 35.71], [4.8, 7.38, 33.93], [6.48, 9.13, 33.93], [6.48, 7.38, 32.12], [4.8, 9.13, 32.12], [4.79, 7.4, 30.3], [6.51, 9.14, 30.3], [6.5, 7.39, 28.49], [4.8, 9.14, 28.56], [4.74, 7.25, 26.65], [6.16, 9.26, 26.64], [6.48, 3.87, 39.3], [4.8, 5.62, 39.29], [4.8, 3.87, 37.53], [6.48, 5.63, 37.52], [6.48, 3.87, 35.73], [4.8, 5.62, 35.71], [4.8, 3.87, 33.93], [6.48, 5.62, 33.93], [6.48, 3.87, 32.12], [4.8, 5.62, 32.12], [4.8, 3.86, 30.33], [6.46, 5.63, 30.3], [6.44, 3.9, 28.5], [4.78, 5.7, 28.46], [4.76, 4.1, 26.64], [-0.03, 5.73, 26.59], [6.48, 0.36, 39.3], [4.8, 2.11, 39.29], [4.8, 0.36, 37.53], [6.48, 2.12, 37.52], [6.48, 0.36, 35.73], [4.8, 2.11, 35.71], [4.8, 0.36, 33.93], [6.48, 2.11, 33.93], [6.48, 0.36, 32.12], [4.8, 2.11, 32.12], [4.79, 0.37, 30.31], [6.49, 2.11, 30.3], [6.47, 0.32, 28.52], [4.79, 2.11, 28.54], [4.8, 21.23, 26.72], [6.33, 2.1, 26.7], [6.48, 17.91, 39.3], [4.8, 19.67, 39.29], [4.8, 17.91, 37.53], [6.48, 19.67, 37.52], [6.48, 17.91, 35.73], [4.8, 19.67, 35.71], [4.8, 17.91, 33.93], [6.48, 19.67, 33.93], [6.48, 17.91, 32.12], [4.8, 19.67, 32.12], [4.8, 17.88, 30.3], [6.46, 19.66, 30.32], [6.52, 17.91, 28.52], [4.79, 19.64, 28.53], [4.77, 18.04, 26.79], [-0.06, 19.61, 26.6], [6.48, 14.4, 39.3], [4.8, 16.16, 39.29], [4.8, 14.4, 37.53], [6.48, 16.16, 37.52], [6.48, 14.4, 35.73], [4.8, 16.16, 35.71], [4.8, 14.4, 33.93], [6.48, 16.16, 33.93], [6.48, 14.4, 32.12], [4.8, 16.16, 32.12], [4.81, 14.41, 30.3], [6.52, 16.15, 30.3], [6.5, 14.38, 28.43], [4.82, 16.12, 28.59], [4.87, 14.02, 26.63], [6.17, 16.04, 26.65], [6.48, 10.89, 39.3], [4.8, 12.65, 39.29], [4.8, 10.89, 37.53], [6.48, 12.65, 37.52], [6.48, 10.89, 35.73], [4.8, 12.65, 35.71], [4.8, 10.89, 33.93], [6.48, 12.65, 33.93], [6.48, 10.89, 32.12], [4.8, 12.65, 32.12], [4.8, 10.88, 30.31], [6.48, 12.65, 30.31], [6.45, 10.9, 28.43], [4.83, 12.63, 28.55], [4.84, 11.34, 26.56], [0.22, 12.65, 26.62], [3.12, 7.38, 39.3], [1.44, 9.14, 39.29], [1.44, 7.38, 37.53], [3.12, 9.14, 37.52], [3.12, 7.38, 35.73], [1.44, 9.13, 35.71], [1.44, 7.38, 33.93], [3.12, 9.13, 33.93], [3.12, 7.38, 32.12], [1.44, 9.13, 32.12], [1.44, 7.38, 30.32], [3.1, 9.15, 30.3], [3.09, 7.42, 28.47], [1.45, 9.18, 28.49], [1.51, 7.76, 26.62], [3.47, 9.26, 26.68], [3.12, 3.87, 39.3], [1.44, 5.62, 39.29], [1.44, 3.87, 37.53], [3.12, 5.63, 37.52], [3.12, 3.87, 35.73], [1.44, 5.62, 35.71], [1.44, 3.87, 33.93], [3.12, 5.62, 33.93], [3.12, 3.87, 32.12], [1.44, 5.62, 32.12], [1.43, 3.89, 30.29], [3.13, 5.63, 30.3], [3.16, 3.87, 28.54], [1.44, 5.66, 28.53], [1.47, 3.78, 26.77], [2.91, 5.74, 26.69], [3.12, 0.36, 39.3], [1.44, 2.11, 39.29], [1.44, 0.36, 37.53], [3.12, 2.12, 37.52], [3.12, 0.36, 35.73], [1.44, 2.11, 35.71], [1.44, 0.36, 33.93], [3.12, 2.11, 33.93], [3.12, 0.36, 32.12], [1.44, 2.11, 32.12], [1.43, 0.34, 30.3], [3.1, 2.11, 30.32], [3.11, 0.35, 28.5], [1.43, 2.12, 28.51], [1.42, 0.47, 26.72], [3.26, 2.16, 26.67], [3.12, 17.91, 39.3], [1.44, 19.67, 39.29], [1.44, 17.91, 37.53], [3.12, 19.67, 37.52], [3.12, 17.91, 35.73], [1.44, 19.67, 35.71], [1.44, 17.91, 33.93], [3.12, 19.67, 33.93], [3.12, 17.91, 32.12], [1.44, 19.67, 32.12], [1.44, 17.92, 30.32], [3.13, 19.67, 30.31], [3.08, 17.88, 28.54], [1.44, 19.65, 28.53], [1.44, 17.59, 26.67], [2.91, 19.58, 26.63], [3.12, 14.4, 39.3], [1.44, 16.16, 39.29], [1.44, 14.4, 37.53], [3.12, 16.16, 37.52], [3.12, 14.4, 35.73], [1.44, 16.16, 35.71], [1.44, 14.4, 33.93], [3.12, 16.16, 33.93], [3.12, 14.4, 32.12], [1.44, 16.16, 32.12], [1.44, 14.38, 30.29], [3.08, 16.14, 30.29], [3.12, 14.33, 28.44], [1.43, 16.04, 28.43], [1.42, 14.73, 26.27], [3.4, 16.0, 26.72], [3.12, 10.89, 39.3], [1.44, 12.65, 39.29], [1.44, 10.89, 37.53], [3.12, 12.65, 37.52], [3.12, 10.89, 35.73], [1.44, 12.65, 35.71], [1.44, 10.89, 33.93], [3.12, 12.65, 33.93], [3.12, 10.89, 32.12], [1.44, 12.65, 32.12], [1.44, 10.9, 30.28], [3.14, 12.65, 30.31], [3.15, 10.95, 28.42], [1.44, 12.61, 28.56], [1.44, 10.57, 26.63], [2.67, 12.64, 26.48]], "largest_force_eV_per_A": 0.033}, "notes_on_the_results": {"warnings": ["Alone, the slab of TiP₂S₆ has states deep in its gap, as a face that isn't fully reconstructed does. Its bare levels, the dipole and the work may therefore be far from a real surface's, and so may the line-up where the crystals hardly bond.", "The joined cell has rearranged, moving an atom of S in TiP₂S₆ by 2.8 Å, and another search could end elsewhere.", "The crystals have begun to react or mix, and the values include that. These atoms have lost at least half of their shortest bonds to their own crystal, and are bonded to the other: 6 S of TiP₂S₆ (from P to Ni) and 1 P of TiP₂S₆ (from S to Ni).", "Alone, the slab of TiP₂S₆ has rearranged, moving an atom of Ti by 1.5 Å. Its bare levels are that slab's, and the work is measured against it."]}, "run_times": ["structure search with the learned potential PET-MAD and D3 (300 atoms): 1,101 s on 16 vCPUs (AMD EPYC).", "r²SCAN+rVV10 potentials and edges of a bulk crystal in our DFT code (18 atoms): 48 s on 16 vCPUs (Intel Xeon).", "HSE06 band edges of a bulk crystal in our DFT code (18 atoms): 22 s on 16 vCPUs (AMD EPYC).", "r²SCAN+rVV10 relaxation of a slab in our DFT code (300 atoms): 3,210 s on 60 vCPUs (Intel Xeon).", "r²SCAN+rVV10 single point of a slab in our DFT code, 2 runs (192 to 300 atoms): 333 to 807 s each on 60 vCPUs (Intel Xeon).", "r²SCAN+rVV10 relaxation of a slab in our DFT code, 2 runs (108 to 192 atoms): 287 to 965 s each on 16 vCPUs (AMD EPYC).", "r²SCAN+rVV10 single point of a slab in our DFT code (108 atoms): 87 s on 16 vCPUs (AMD EPYC)."]}